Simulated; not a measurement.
{"series": "Ordered monolayers: R = 12,12,12-trifluorododecyl; bare Al(111); 4.84 molecules per nm²", "what_changes": "the head", "about": "These values are gathered from the members' own records, and the series may have further members that aren't given here. A pair of members is compared in the methods that have both. The methods disagree on it if two put it in opposite orders, each by more than any stated margin, and it's otherwise too close to tell if one is within that margin. Signs are counted likewise. A percentage is null where the mean size is within the margin. Agreement between methods doesn't show that they're right.", "quantities": [{"quantity": "the energy of the equation, per molecule, in eV", "methods_and_checks": ["Plane-wave PAW DFT in VASP 6.6.1, at 0 K with no vibrations. rev-vdW-DF2 relaxed the structures, and r²SCAN+rVV10, optB88-vdW and BEEF-vdW are single points on those. This slab is thin: in single points with six more planes, three layers bound 0.05 to 0.14 eV (3 to 4%) more weakly, and their changes of work function were up to 0.1 eV (8%) more negative. These calculations missed our marks against measured monolayers, as their changes of work function are off by 69 to 87%, mostly too negative, and their energies are unchecked. A second, harder search of 55 random layers found a packing over 0.1 eV lower for 3 of them, by up to 0.3 eV (16%). It moved their changes of work function, which depend strongly on the packing, by about 0.14 eV (12%) on average, and by up to 1.6 eV."], "members": [{"member": "R–COOH → RCOO* + ½ H₂", "rev-vdW-DF2": -2.71, "r²SCAN+rVV10": -2.79, "optB88-vdW": -3.3, "BEEF-vdW": -2.34}, {"member": "R–PO(OH)₂ → RPO₃H* + ½ H₂", "rev-vdW-DF2": -3.37, "r²SCAN+rVV10": -3.48, "optB88-vdW": -4.0, "BEEF-vdW": -2.76}, {"member": "R–SH → RS* + ½ H₂", "rev-vdW-DF2": -2.08, "r²SCAN+rVV10": -2.09, "optB88-vdW": -2.56, "BEEF-vdW": -1.62}], "agreement": {"margin": 0.1, "all methods": {"on_each_member's_sign": {"agree": 3, "disagree": 0}, "on_each_pair's_order": {"agree": 3, "disagree": 0}}, "r²SCAN+rVV10 against rev-vdW-DF2": {"on_each_member's_sign": {"agree": 3, "disagree": 0}, "on_each_pair's_order": {"agree": 3, "disagree": 0}, "mean_difference": -0.0667, "mean_absolute_difference_as_percent_of_the_mean_size": 2.5, "mean_absolute_difference_in_changes_between_members_as_percent_of_their_mean_size": 7.8}, "optB88-vdW against rev-vdW-DF2": {"on_each_member's_sign": {"agree": 3, "disagree": 0}, "on_each_pair's_order": {"agree": 3, "disagree": 0}, "mean_difference": -0.567, "mean_absolute_difference_as_percent_of_the_mean_size": 20.8, "mean_absolute_difference_in_changes_between_members_as_percent_of_their_mean_size": 11.6}, "BEEF-vdW against rev-vdW-DF2": {"on_each_member's_sign": {"agree": 3, "disagree": 0}, "on_each_pair's_order": {"agree": 3, "disagree": 0}, "mean_difference": 0.48, "mean_absolute_difference_as_percent_of_the_mean_size": 17.6, "mean_absolute_difference_in_changes_between_members_as_percent_of_their_mean_size": 18.6}}}, {"quantity": "the change of work function, in eV", "methods_and_checks": ["Plane-wave PAW DFT in VASP 6.6.1, at 0 K with no vibrations. rev-vdW-DF2 relaxed the structures, and r²SCAN+rVV10, optB88-vdW and BEEF-vdW are single points on those. This slab is thin: in single points with six more planes, three layers bound 0.05 to 0.14 eV (3 to 4%) more weakly, and their changes of work function were up to 0.1 eV (8%) more negative. These calculations missed our marks against measured monolayers, as their changes of work function are off by 69 to 87%, mostly too negative, and their energies are unchecked. A second, harder search of 55 random layers found a packing over 0.1 eV lower for 3 of them, by up to 0.3 eV (16%). It moved their changes of work function, which depend strongly on the packing, by about 0.14 eV (12%) on average, and by up to 1.6 eV."], "members": [{"member": "R–COOH → RCOO* + ½ H₂", "rev-vdW-DF2": -0.09, "r²SCAN+rVV10": -0.24, "optB88-vdW": -0.03, "BEEF-vdW": 0.0}, {"member": "R–PO(OH)₂ → RPO₃H* + ½ H₂", "rev-vdW-DF2": -0.46, "r²SCAN+rVV10": -0.58, "optB88-vdW": -0.41, "BEEF-vdW": -0.37}, {"member": "R–SH → RS* + ½ H₂", "rev-vdW-DF2": 0.61, "r²SCAN+rVV10": 0.52, "optB88-vdW": 0.68, "BEEF-vdW": 0.7}], "agreement": {"margin": 0.3, "all methods": {"on_each_member's_sign": {"agree": 2, "disagree": 0, "too_close_to_tell": 1}, "on_each_pair's_order": {"agree": 3, "disagree": 0}}, "r²SCAN+rVV10 against rev-vdW-DF2": {"on_each_member's_sign": {"agree": 2, "disagree": 0, "too_close_to_tell": 1}, "on_each_pair's_order": {"agree": 3, "disagree": 0}, "mean_difference": -0.12, "mean_absolute_difference_as_percent_of_the_mean_size": 31.0, "mean_absolute_difference_in_changes_between_members_as_percent_of_their_mean_size": 5.6}, "optB88-vdW against rev-vdW-DF2": {"on_each_member's_sign": {"agree": 2, "disagree": 0, "too_close_to_tell": 1}, "on_each_pair's_order": {"agree": 3, "disagree": 0}, "mean_difference": 0.06, "mean_absolute_difference_as_percent_of_the_mean_size": 15.5, "mean_absolute_difference_in_changes_between_members_as_percent_of_their_mean_size": 1.9}, "BEEF-vdW against rev-vdW-DF2": {"on_each_member's_sign": {"agree": 2, "disagree": 0, "too_close_to_tell": 1}, "on_each_pair's_order": {"agree": 3, "disagree": 0}, "mean_difference": 0.09, "mean_absolute_difference_as_percent_of_the_mean_size": 23.3, "mean_absolute_difference_in_changes_between_members_as_percent_of_their_mean_size": 0.0}}}]}